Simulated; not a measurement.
{"material": "amorphous La₅₅Si₃₆Y₉ oxynitride with 20% N", "family": "silicate, aluminate and oxynitride glasses", "design": {"Al": 0, "Mg": 0, "Sr": 0, "La": 55, "Y": 9, "Sc": 0, "Ta": 0, "Ti": 0, "nitrogen": 20}, "nominal_atomic_percent": {"La": 21.76, "Si": 14.24, "Y": 3.56, "O": 48.34, "N": 12.09}, "method": "One small cell of this glass, which a learned potential quenched from the melt. r²SCAN in the DFT code relaxed the atoms without spin, in a cell whose volume the potential had set, and HSE06 was run on the result. A gap lies between a cell's highest filled and lowest empty levels at Γ, so tail and defect states count. The formation energy is from the elements' crystals and O₂ and N₂ molecules, with no correction. The quench is many orders of magnitude faster than any real melt's, and the glass has no hydrogen or pores, so a deposited film may be denser or lighter. This composition may crystallise, unmix or lose nitrogen when it is really melted.", "check_against_measurements": "None of these values has been checked against measurements.", "atoms_in_the_cell": {"La": 18, "N": 9, "O": 40, "Si": 11, "Y": 3}, "shows_crystalline_order": false, "formation_energy_ev_per_atom": -3.084, "r2scan_gap_ev": 3.52, "hse06_gap_ev": 4.462, "relaxation": {"converged": true, "steps": 8, "energy_change_ev": -0.109, "largest_force_left_ev_per_angstrom": 0.049}, "structure_from_the_learned_potential": {"cubic_cell_side_angstrom": 10.703, "positions_angstrom": {"La": [[0.725, 5.694, 2.034], [7.434, 2.898, 5.82], [6.708, 3.681, 0.936], [4.246, 6.906, 1.319], [7.715, 0.423, 2.601], [2.027, 0.049, 8.971], [10.222, 9.03, 4.347], [0.054, 8.844, 0.698], [3.629, 3.419, 3.553], [10.131, 7.9, 7.729], [6.571, 9.112, 5.791], [1.394, 5.395, 5.936], [5.773, 1.423, 8.587], [0.811, 1.524, 5.454], [5.882, 5.622, 8.11], [3.074, 10.0, 2.958], [3.16, 3.393, 10.61], [10.101, 3.798, 8.931]], "N": [[9.126, 9.931, 6.408], [0.473, 3.544, 3.324], [8.684, 7.63, 9.819], [3.661, 8.473, 4.856], [4.62, 10.289, 9.713], [8.544, 4.637, 4.097], [9.937, 6.719, 5.517], [6.562, 8.879, 8.294], [4.511, 7.312, 9.529]], "O": [[5.848, 2.384, 4.061], [2.378, 5.577, 0.296], [0.964, 0.212, 3.594], [10.676, 1.112, 7.829], [0.494, 5.673, 8.21], [7.976, 8.875, 3.909], [3.383, 5.727, 4.436], [7.448, 6.105, 1.156], [10.079, 3.996, 6.278], [9.116, 1.933, 4.365], [5.197, 3.436, 6.896], [6.003, 1.071, 0.898], [3.285, 4.793, 8.054], [5.688, 10.472, 3.882], [1.714, 9.973, 6.289], [5.381, 6.801, 6.083], [4.692, 4.464, 1.687], [2.06, 7.441, 6.856], [4.804, 9.315, 1.527], [3.355, 2.102, 8.294], [3.89, 9.209, 7.528], [7.816, 5.149, 6.655], [8.134, 1.626, 7.8], [1.097, 8.517, 9.252], [0.822, 2.773, 10.374], [2.059, 7.877, 1.994], [9.667, 10.537, 1.786], [9.895, 7.405, 2.49], [5.836, 0.807, 6.214], [3.566, 1.161, 4.612], [1.518, 10.649, 0.479], [2.567, 3.27, 6.02], [7.041, 9.561, 0.22], [7.884, 4.91, 9.616], [8.819, 2.775, 1.975], [2.756, 2.202, 1.856], [5.492, 3.413, 9.733], [8.929, 10.129, 9.105], [9.976, 5.525, 0.254], [5.558, 6.949, 3.477]], "Si": [[4.465, 6.952, 4.724], [8.501, 6.124, 10.57], [9.47, 3.311, 3.433], [9.206, 0.34, 7.694], [5.166, 1.029, 4.736], [2.838, 8.785, 6.299], [3.606, 3.378, 7.285], [5.523, 10.262, 0.441], [4.91, 8.812, 8.833], [9.122, 5.24, 5.644], [7.734, 9.002, 9.527]], "Y": [[2.358, 6.646, 9.048], [0.561, 1.601, 1.638], [7.866, 6.75, 3.207]]}}, "structure_relaxed_by_dft": {"cubic_cell_side_angstrom": 10.703, "positions_angstrom": {"La": [[0.728, 5.713, 2.056], [7.438, 2.889, 5.798], [6.714, 3.675, 0.951], [4.251, 6.925, 1.325], [7.729, 0.404, 2.599], [2.042, 0.04, 8.992], [10.213, 9.015, 4.345], [0.046, 8.836, 0.706], [3.588, 3.412, 3.545], [10.149, 7.907, 7.732], [6.52, 9.103, 5.754], [1.384, 5.397, 5.958], [5.782, 1.408, 8.568], [0.801, 1.503, 5.463], [5.875, 5.596, 8.099], [3.067, 10.05, 2.916], [3.184, 3.392, 10.622], [10.106, 3.78, 8.945]], "N": [[9.173, 9.998, 6.36], [0.494, 3.51, 3.334], [8.673, 7.628, 9.813], [3.625, 8.487, 4.849], [4.623, 10.286, 9.708], [8.557, 4.629, 4.075], [9.96, 6.71, 5.522], [6.564, 8.907, 8.266], [4.525, 7.309, 9.519]], "O": [[5.847, 2.387, 4.036], [2.422, 5.59, 0.326], [0.97, 0.199, 3.63], [10.68, 1.122, 7.873], [0.487, 5.67, 8.229], [7.949, 8.869, 3.888], [3.309, 5.755, 4.366], [7.42, 6.101, 1.138], [10.047, 3.983, 6.294], [9.108, 1.939, 4.366], [5.173, 3.447, 6.878], [6.006, 1.086, 0.885], [3.291, 4.764, 8.099], [5.688, 10.473, 3.878], [1.705, 9.964, 6.369], [5.272, 6.761, 6.106], [4.683, 4.426, 1.679], [2.076, 7.432, 6.877], [4.838, 9.318, 1.516], [3.372, 2.084, 8.299], [3.922, 9.209, 7.506], [7.792, 5.188, 6.618], [8.138, 1.627, 7.816], [1.121, 8.523, 9.274], [0.847, 2.785, 10.404], [2.087, 7.911, 1.989], [9.687, 10.538, 1.823], [9.88, 7.39, 2.506], [5.855, 0.813, 6.189], [3.572, 1.181, 4.619], [1.52, 10.631, 0.498], [2.532, 3.268, 6.059], [7.062, 9.602, 0.185], [7.9, 4.904, 9.626], [8.849, 2.761, 1.966], [2.769, 2.159, 1.858], [5.527, 3.407, 9.733], [8.962, 10.088, 9.063], [9.968, 5.552, 0.272], [5.547, 6.971, 3.515]], "Si": [[4.407, 6.954, 4.718], [8.494, 6.13, 10.569], [9.493, 3.302, 3.426], [9.218, 0.355, 7.683], [5.171, 1.04, 4.719], [2.831, 8.784, 6.311], [3.592, 3.365, 7.296], [5.533, 10.274, 0.431], [4.916, 8.809, 8.817], [9.123, 5.243, 5.632], [7.736, 9.001, 9.499]], "Y": [[2.357, 6.646, 9.068], [0.56, 1.611, 1.641], [7.848, 6.758, 3.181]]}}, "run_times": ["a learned potential's quench at 7 K/ps in LAMMPS, 4 melts to a run, 4 runs (397 to 399 atoms): 4,407 to 4,585 s each on 4 vCPUs (AMD EPYC).", "a learned potential's quench of 6 small cells in LAMMPS (81 atoms): 234 s on 4 vCPUs (AMD EPYC).", "r²SCAN relaxation, 6 runs (78 to 81 atoms): 48 to 103 s each on 16 vCPUs (AMD EPYC).", "r²SCAN single point, 6 runs (78 to 81 atoms): 11 to 14 s each on 16 vCPUs (AMD EPYC).", "HSE06 single point, 6 runs (78 to 81 atoms): 20 to 31 s each on 16 vCPUs (AMD EPYC, Intel Xeon)."]}